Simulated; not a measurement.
{"material": "Pmc2₁ AlInN₂(100) [wurtzite (11-20)] on F-43m AlAs(110)", "family": "junctions of semiconductors and insulators", "design": {"substrate": "AlAs", "film": "AlInN2", "fit": 1}, "method": "One abrupt interface between two stoichiometric slabs in vacuum, at 0 K, with the film strained to the substrate. Indices are on the axes of each space group's standard setting. Each crystal was relaxed beforehand in r²SCAN+rVV10 in VASP. The learned potential PET-MAD ranked its faces and endings, and with D3 chose the arrangement, and but for magnetic metals and some other magnets set the film's thinning and inner displacements and each slab's far face, which DFT holds as they are. r²SCAN+rVV10 in our DFT code (PAW, 480 eV, dipole correction) relaxed up to 6 Å on each side of the interface, and the same atoms of each slab alone, for up to three pairs of endings. The values are those of the pair with the highest work of separation less the cost of its two cuts, which is the potential's less what the bare slabs gain in DFT. Band edges are those of the unstrained bulk crystals in HSE06, plus any spin–orbit shift from r²SCAN in VASP, lined up by the atoms' potentials in each slab's middle, and followed to the interface along any field there.", "check_against_measurements": {"summary": "The valence offsets were compared with published measurements on 103 pairs, whatever face was measured, and the conduction offsets on 40, many of them derived from measured gaps. They were 0.91 and 0.93 eV off (root mean square). Half of the valence offsets were within 0.38 eV, but 19 missed by over 1 eV, and the worst by 3.9 eV. Sorted afterwards, those with a face that is said to be made neutral by a partly filled plane, or with a warning of a field, did no better than predicting no change, and those with a gap of over 6 eV were about 1.2 eV off. The work and the dipole are unchecked. About a fifth of the library was added after this comparison: most of its magnets, ordered alloys and semimetals, every crystal of over 24 atoms, and those with Pr, Nd or a noble gas.", "properties": {"valence offset": {"bar": "missed, with a mean error in a change of 0.92 eV, against a bar of 0.35 and 1.76 for predicting no change", "least_change_taken_as_resolved": "0.95 eV"}, "conduction offset": {"bar": "missed, with a mean error in a change of 0.70 eV, against a bar of 0.35 and 1.42 for predicting no change", "least_change_taken_as_resolved": "0.95 eV"}}}, "known_limit": "Our DFT code often warns that a k-mesh, which is shifted off Γ, lacks the crystal's symmetry. For 107 bulk crystals with that warning, the HSE06 gaps were within 0.1 eV of VASP's. Its effect on the slabs is untested.", "warnings": ["Under this face, AlInN₂'s ordered cell has planes with unlike shares of In and Al, where a random alloy's are alike. So its bare levels and the values belong to this ordering and ending, and needn't be the alloy's.", "AlInN₂ is a small ordered cell, which stands for a crystal whose mixed atoms are usually disordered. Its gap and band edges may differ from a random one's by a few tenths of an eV.", "Nothing tests how far the two crystals would react in time, or whether this interface could be grown. Other faces, endings or oxygen contents can give very different values."], "substrate": {"formula": "AlAs", "space_group": "F-43m", "lattice_lengths_A": [5.667, 5.667, 5.667], "face": "(110)", "cells_in_the_ending": 1, "outer_planes_before_relaxing": "AlAs, AlAs at 2.0 Å", "on_the_relaxed_bare_face": "each element's outermost atom lies at a depth of 0.0 Å for As and 0.7 Å for Al", "hse06_gap_eV": 1.98, "r2scan_rvv10_gap_without_spin_orbit_coupling_eV": 1.76, "spin_orbit_coupling_included": true, "bare_ionisation_energy_eV": 5.74, "bare_electron_affinity_eV": 3.76}, "film": {"formula": "AlInN2", "space_group": "Pmc2_1", "lattice_lengths_A": [3.288, 5.762, 5.368], "face": "(100)", "cells_in_the_ending": 1, "outer_planes_before_relaxing": "In₂N₂, Al₂N₂ at 1.6 Å", "on_the_relaxed_bare_face": "each element's outermost atom lies at a depth of 0.0 Å for N, 0.0 Å for In and 1.6 Å for Al", "note": "The lattice lengths are the unstrained crystal's, and the bare levels the strained film's.", "hse06_gap_eV": 2.51, "r2scan_rvv10_gap_without_spin_orbit_coupling_eV": 1.75, "spin_orbit_coupling_included": true, "bare_ionisation_energy_eV": 5.64, "bare_electron_affinity_eV": 3.12}, "fit": "3 cells of AlInN₂(100) on 4 of AlAs(110), with [010] along [001], in 90.8 Å² and 216 atoms; the film is strained by −0.5% and −1.7% in the plane and +1.0% along its normal", "values": {"valence_offset_eV": -0.62, "conduction_offset_eV": -0.08, "work_of_separation_J_per_m2": 1.57, "shortest_distance_across_A": 1.86, "interface_dipole_eV": -0.72, "alignment": "between types I and II, as the two conduction edges are nearly level"}, "standard_errors": {}, "definitions": {"valence_offset_eV": "The film's valence edge less the substrate's.", "conduction_offset_eV": "The film's conduction edge less the substrate's.", "work_of_separation_J_per_m2": "The energy to part the interface into two relaxed slabs, with the film still strained.", "shortest_distance_across_A": "The shortest distance between an atom of the substrate and one of the film.", "interface_dipole_eV": "How far joining raises the film's levels against the substrate's, from where a common vacuum level puts them."}, "search": ["the learned potential PET-MAD, with D3's dispersion, relaxed 32 placings of 2 pairs of endings, and has a work of separation of 1.63 J/m² for this one", "AlAs ends, before relaxing and in one cell of its face, in AlAs, AlAs at 2.0 Å", "AlInN₂ ends, before relaxing and in one cell of its face, in In₂N₂, Al₂N₂ at 1.6 Å", "AlInN₂'s indices are on its ordered cell's axes, and its (100) is the (11-20) face of its parent wurtzite"], "other_endings": ["in the same DFT with AlInN₂ ending in Al₂N₂, In₂N₂ at 1.6 Å, which ranks 0.17 J/m² behind: valence offset −1.37 eV, conduction offset −0.83 eV, dipole −0.31 eV and work of separation 1.41 J/m², with a bare ionisation energy of 6.80 eV for AlInN₂ and N–Al nearest across (its joined cell's furthest atom, of N, moved 1.20 Å; less sure, for a rearranged joined cell)"], "bonding": "shortest distance across 1.86 Å (N–Al, the film's atom first); contacts within 1.17 times their covalent radii and 0.7 Å of both atoms' shortest: N–Al 3.3 per nm² at 1.86–1.88 Å, N–As 2.2 per nm² at 1.95–1.96 Å, In–Al 1.1 per nm² at 2.51 Å, In–As 2.2 per nm² at 2.55–2.56 Å", "structure": {"cell_A": [[0.0, 5.667, 0.0], [-16.029, 0.0, 0.0], [0.0, 0.0, 50.4]], "symbols": "Al As Al As Al As Al As Al As Al As Al As Al As Al As Al As Al As Al As Al As Al As Al As Al As Al As Al As Al As Al As Al As Al As Al As Al As Al As Al As Al As Al As Al As Al As Al As Al As Al As Al As Al As Al As Al Al N N In In N N Al Al N N In In N N Al Al N N In In N N Al Al N N In In N N Al Al N N In In N N Al Al N N In In N N Al Al N N In In N N Al Al N N In In N N Al Al N N In In N N Al Al N N In In N N Al Al N N In In N N Al Al N N In In N N Al Al N N In In N N Al Al N N In In N N Al Al N N In In N N Al Al N N In In N N Al Al N N In In N N Al Al N N In In N N", "substrate_atoms": 72, "positions_from_the_learned_potential_A": [[-12.03, 5.24, 7.68], [-10.02, 4.08, 7.0], [-10.02, 2.85, 9.12], [-12.02, 1.43, 9.24], [-12.02, 5.65, 11.24], [-10.02, 4.22, 11.2], [-10.02, 2.83, 13.22], [-12.02, 1.42, 13.22], [-12.02, 0.0, 15.23], [-10.02, 4.25, 15.23], [-10.02, 2.83, 17.23], [-12.02, 1.42, 17.23], [-12.02, 0.1, 19.34], [-10.07, 4.25, 19.33], [-9.95, 2.93, 21.41], [-12.01, 1.5, 21.52], [-12.07, 0.13, 23.62], [-9.68, 4.34, 23.61], [-8.02, 5.24, 7.68], [-6.01, 4.08, 7.0], [-6.01, 2.85, 9.12], [-8.02, 1.43, 9.24], [-8.01, 5.65, 11.24], [-6.01, 4.22, 11.2], [-6.01, 2.83, 13.22], [-8.01, 1.42, 13.22], [-8.01, 0.0, 15.23], [-6.01, 4.25, 15.23], [-6.01, 2.83, 17.23], [-8.01, 1.42, 17.23], [-8.09, 0.0, 19.24], [-6.06, 4.3, 19.11], [-6.07, 2.7, 20.89], [-8.06, 1.4, 21.29], [-7.37, 0.33, 23.4], [-6.08, 4.15, 22.74], [-4.01, 5.24, 7.68], [-2.01, 4.08, 7.0], [-2.0, 2.85, 9.12], [-4.01, 1.43, 9.24], [-4.01, 5.65, 11.24], [-2.0, 4.22, 11.2], [-2.0, 2.83, 13.22], [-4.01, 1.42, 13.22], [-4.01, 0.0, 15.23], [-2.0, 4.25, 15.23], [-2.0, 2.83, 17.23], [-4.01, 1.42, 17.23], [-4.0, 5.6, 19.11], [-1.95, 4.29, 19.14], [-1.95, 2.7, 20.93], [-4.02, 1.41, 21.0], [-4.07, 5.44, 22.75], [-2.1, 4.12, 22.81], [-0.0, 5.24, 7.68], [-14.03, 4.08, 7.0], [-14.02, 2.85, 9.12], [-0.0, 1.43, 9.24], [-16.03, 5.65, 11.24], [-14.02, 4.22, 11.2], [-14.03, 2.83, 13.22], [0.0, 1.42, 13.22], [0.0, 0.0, 15.23], [-14.03, 4.25, 15.23], [-14.03, 2.83, 17.23], [-16.03, 1.42, 17.23], [-15.96, 0.02, 19.26], [-13.98, 4.26, 19.33], [-14.07, 2.97, 21.42], [-15.98, 1.41, 21.35], [-0.71, 0.22, 23.42], [-14.42, 4.54, 23.54], [-1.73, 0.07, 43.08], [-15.09, 4.33, 43.08], [-3.48, 0.16, 43.4], [-0.81, 4.24, 43.4], [-14.99, 1.24, 41.78], [-1.63, 3.17, 41.78], [-1.13, 1.11, 41.66], [-3.8, 3.29, 41.66], [-1.67, 0.27, 40.01], [-15.03, 4.13, 40.01], [-3.55, 0.17, 40.06], [-0.88, 4.24, 40.06], [-15.02, 1.2, 38.38], [-1.66, 3.2, 38.38], [-1.16, 1.11, 38.38], [-3.83, 3.29, 38.38], [-1.68, 0.28, 36.72], [-15.03, 4.12, 36.72], [-3.55, 0.14, 36.72], [-0.88, 4.26, 36.72], [-15.02, 1.2, 35.06], [-1.66, 3.2, 35.06], [-1.16, 1.11, 35.06], [-3.83, 3.29, 35.06], [-1.68, 0.28, 33.4], [-15.03, 4.12, 33.4], [-3.55, 0.14, 33.4], [-0.88, 4.26, 33.4], [-15.02, 1.2, 31.74], [-1.66, 3.2, 31.74], [-1.16, 1.11, 31.74], [-3.83, 3.29, 31.74], [-1.68, 0.28, 30.08], [-15.03, 4.12, 30.08], [-3.55, 0.14, 30.08], [-0.88, 4.26, 30.08], [-15.02, 1.22, 28.45], [-1.64, 3.18, 28.42], [-1.14, 1.08, 28.38], [-3.8, 3.22, 28.56], [-1.62, 0.19, 26.75], [-15.02, 4.17, 26.76], [-3.48, 5.66, 26.79], [-0.86, 4.15, 26.64], [-14.89, 1.36, 25.15], [-1.98, 3.06, 25.12], [-1.02, 1.06, 25.07], [-4.06, 2.86, 25.59], [-7.07, 0.07, 43.08], [-4.4, 4.33, 43.08], [-8.82, 0.16, 43.4], [-6.15, 4.24, 43.4], [-4.3, 1.24, 41.78], [-6.97, 3.17, 41.78], [-6.47, 1.11, 41.66], [-9.14, 3.29, 41.66], [-7.01, 0.27, 40.01], [-4.34, 4.13, 40.01], [-8.89, 0.17, 40.06], [-6.22, 4.24, 40.06], [-4.33, 1.2, 38.38], [-7.0, 3.2, 38.38], [-6.5, 1.11, 38.38], [-9.17, 3.29, 38.38], [-7.02, 0.28, 36.72], [-4.35, 4.12, 36.72], [-8.89, 0.14, 36.72], [-6.22, 4.26, 36.72], [-4.33, 1.2, 35.06], [-7.0, 3.2, 35.06], [-6.5, 1.11, 35.06], [-9.17, 3.29, 35.06], [-7.02, 0.28, 33.4], [-4.35, 4.12, 33.4], [-8.89, 0.14, 33.4], [-6.22, 4.26, 33.4], [-4.33, 1.2, 31.74], [-7.0, 3.2, 31.74], [-6.5, 1.11, 31.74], [-9.17, 3.29, 31.74], [-7.02, 0.28, 30.08], [-4.35, 4.12, 30.08], [-8.89, 0.14, 30.08], [-6.22, 4.26, 30.08], [-4.32, 1.17, 28.37], [-7.02, 3.18, 28.44], [-6.51, 1.11, 28.4], [-9.19, 3.29, 28.42], [-7.07, 0.26, 26.78], [-4.35, 4.03, 26.97], [-8.94, 0.16, 26.8], [-6.22, 4.28, 26.81], [-4.27, 0.87, 25.0], [-6.36, 3.14, 25.05], [-6.82, 1.03, 25.03], [-9.17, 3.35, 25.13], [-12.42, 0.07, 43.08], [-9.75, 4.33, 43.08], [-14.16, 0.16, 43.4], [-11.49, 4.24, 43.4], [-9.64, 1.24, 41.78], [-12.32, 3.17, 41.78], [-11.81, 1.11, 41.66], [-14.48, 3.29, 41.66], [-12.35, 0.27, 40.01], [-9.68, 4.13, 40.01], [-14.23, 0.17, 40.06], [-11.56, 4.24, 40.06], [-9.67, 1.2, 38.38], [-12.35, 3.2, 38.38], [-11.85, 1.11, 38.38], [-14.52, 3.29, 38.38], [-12.36, 0.28, 36.72], [-9.69, 4.12, 36.72], [-14.24, 0.14, 36.72], [-11.56, 4.26, 36.72], [-9.67, 1.2, 35.06], [-12.35, 3.2, 35.06], [-11.85, 1.11, 35.06], [-14.52, 3.29, 35.06], [-12.36, 0.28, 33.4], [-9.69, 4.12, 33.4], [-14.24, 0.14, 33.4], [-11.56, 4.26, 33.4], [-9.67, 1.2, 31.74], [-12.35, 3.2, 31.74], [-11.85, 1.11, 31.74], [-14.52, 3.29, 31.74], [-12.36, 0.28, 30.08], [-9.69, 4.12, 30.08], [-14.24, 0.14, 30.08], [-11.56, 4.26, 30.08], [-9.7, 1.22, 28.47], [-12.35, 3.21, 28.42], [-11.86, 1.13, 28.43], [-14.52, 3.31, 28.39], [-12.32, 0.3, 26.8], [-9.68, 4.14, 26.82], [-14.21, 0.19, 26.74], [-11.55, 4.27, 26.75], [-9.52, 1.24, 25.09], [-12.09, 3.25, 24.96], [-11.78, 1.15, 25.15], [-14.31, 3.41, 25.12]], "relaxed_positions_A": [[-12.03, 5.24, 7.68], [-10.02, 4.08, 7.0], [-10.02, 2.85, 9.12], [-12.02, 1.43, 9.24], [-12.02, 5.65, 11.24], [-10.02, 4.22, 11.2], [-10.02, 2.83, 13.22], [-12.02, 1.42, 13.22], [-12.02, 0.0, 15.23], [-10.02, 4.25, 15.23], [-10.02, 2.83, 17.23], [-12.02, 1.42, 17.23], [-12.02, 0.13, 19.39], [-10.07, 4.26, 19.32], [-9.94, 2.99, 21.45], [-12.0, 1.52, 21.59], [-12.01, -0.03, 23.68], [-9.43, 4.54, 23.55], [-8.02, 5.24, 7.68], [-6.01, 4.08, 7.0], [-6.01, 2.85, 9.12], [-8.02, 1.43, 9.24], [-8.01, 5.65, 11.24], [-6.01, 4.22, 11.2], [-6.01, 2.83, 13.22], [-8.01, 1.42, 13.22], [-8.01, 0.0, 15.23], [-6.01, 4.25, 15.23], [-6.01, 2.83, 17.23], [-8.01, 1.42, 17.23], [-8.09, 0.01, 19.27], [-6.06, 4.29, 19.12], [-6.06, 2.69, 20.92], [-8.06, 1.39, 21.33], [-7.32, 0.24, 23.43], [-5.94, 4.11, 22.77], [-4.01, 5.24, 7.68], [-2.01, 4.08, 7.0], [-2.0, 2.85, 9.12], [-4.01, 1.43, 9.24], [-4.01, 5.65, 11.24], [-2.0, 4.22, 11.2], [-2.0, 2.83, 13.22], [-4.01, 1.42, 13.22], [-4.01, 0.0, 15.23], [-2.0, 4.25, 15.23], [-2.0, 2.83, 17.23], [-4.01, 1.42, 17.23], [-4.0, 5.58, 19.11], [-1.93, 4.29, 19.13], [-1.95, 2.68, 20.92], [-4.01, 1.39, 20.97], [-4.0, 5.44, 22.79], [-2.08, 4.08, 22.8], [-0.0, 5.24, 7.68], [-14.03, 4.08, 7.0], [-14.02, 2.85, 9.12], [-0.0, 1.43, 9.24], [-16.03, 5.65, 11.24], [-14.02, 4.22, 11.2], [-14.03, 2.83, 13.22], [0.0, 1.42, 13.22], [0.0, 0.0, 15.23], [-14.03, 4.25, 15.23], [-14.03, 2.83, 17.23], [-16.03, 1.42, 17.23], [-15.95, 0.01, 19.28], [-13.96, 4.25, 19.33], [-14.08, 2.96, 21.46], [-15.98, 1.37, 21.36], [-0.71, 0.16, 23.46], [-14.53, 4.57, 23.53], [-1.77, 0.06, 43.08], [-15.12, 4.32, 43.08], [-3.51, 0.15, 43.4], [-0.84, 4.23, 43.4], [-15.02, 1.22, 41.78], [-1.67, 3.16, 41.78], [-1.16, 1.1, 41.66], [-3.83, 3.28, 41.66], [-1.7, 0.26, 40.01], [-15.06, 4.12, 40.01], [-3.58, 0.16, 40.06], [-0.91, 4.22, 40.06], [-15.05, 1.19, 38.39], [-1.69, 3.19, 38.39], [-1.2, 1.1, 38.39], [-3.87, 3.28, 38.39], [-1.71, 0.27, 36.73], [-15.07, 4.11, 36.73], [-3.59, 0.13, 36.73], [-0.91, 4.25, 36.73], [-15.05, 1.19, 35.07], [-1.69, 3.19, 35.07], [-1.2, 1.1, 35.07], [-3.87, 3.28, 35.06], [-1.71, 0.27, 33.41], [-15.07, 4.11, 33.4], [-3.59, 0.13, 33.41], [-0.91, 4.25, 33.41], [-15.05, 1.19, 31.75], [-1.69, 3.19, 31.74], [-1.2, 1.1, 31.75], [-3.87, 3.28, 31.74], [-1.71, 0.27, 30.08], [-15.07, 4.11, 30.08], [-3.59, 0.13, 30.08], [-0.91, 4.25, 30.08], [-15.07, 1.2, 28.44], [-1.7, 3.18, 28.41], [-1.19, 1.07, 28.39], [-3.85, 3.22, 28.56], [-1.66, 0.19, 26.73], [-15.06, 4.14, 26.75], [-3.52, 5.66, 26.77], [-0.89, 4.14, 26.66], [-14.83, 1.33, 25.12], [-1.97, 3.02, 25.12], [-0.99, 1.04, 25.08], [-4.02, 2.87, 25.59], [-7.11, 0.06, 43.08], [-4.44, 4.32, 43.08], [-8.85, 0.15, 43.4], [-6.18, 4.23, 43.4], [-4.34, 1.22, 41.78], [-7.01, 3.16, 41.78], [-6.5, 1.1, 41.66], [-9.17, 3.28, 41.66], [-7.05, 0.26, 40.01], [-4.37, 4.12, 40.01], [-8.93, 0.16, 40.06], [-6.25, 4.22, 40.06], [-4.37, 1.19, 38.39], [-7.04, 3.19, 38.39], [-6.54, 1.1, 38.39], [-9.21, 3.28, 38.39], [-7.05, 0.27, 36.73], [-4.38, 4.11, 36.73], [-8.93, 0.13, 36.73], [-6.26, 4.25, 36.73], [-4.37, 1.19, 35.07], [-7.04, 3.19, 35.07], [-6.54, 1.1, 35.07], [-9.21, 3.28, 35.06], [-7.05, 0.27, 33.41], [-4.38, 4.11, 33.4], [-8.93, 0.13, 33.41], [-6.26, 4.25, 33.41], [-4.37, 1.19, 31.75], [-7.04, 3.19, 31.74], [-6.54, 1.1, 31.75], [-9.21, 3.28, 31.74], [-7.05, 0.27, 30.08], [-4.38, 4.11, 30.08], [-8.93, 0.13, 30.08], [-6.26, 4.25, 30.08], [-4.34, 1.16, 28.35], [-7.04, 3.17, 28.43], [-6.54, 1.09, 28.4], [-9.21, 3.29, 28.42], [-7.1, 0.25, 26.77], [-4.38, 4.02, 26.93], [-8.97, 0.18, 26.77], [-6.27, 4.26, 26.79], [-4.35, 0.91, 24.99], [-6.6, 3.14, 25.03], [-6.78, 1.01, 25.03], [-9.08, 3.38, 25.09], [-12.45, 0.06, 43.08], [-9.78, 4.32, 43.08], [-14.2, 0.15, 43.4], [-11.53, 4.23, 43.4], [-9.68, 1.22, 41.78], [-12.35, 3.16, 41.78], [-11.85, 1.1, 41.66], [-14.52, 3.28, 41.66], [-12.39, 0.26, 40.01], [-9.72, 4.12, 40.01], [-14.27, 0.16, 40.06], [-11.6, 4.22, 40.06], [-9.71, 1.19, 38.39], [-12.38, 3.19, 38.39], [-11.88, 1.1, 38.39], [-14.55, 3.28, 38.39], [-12.4, 0.27, 36.73], [-9.72, 4.11, 36.73], [-14.27, 0.13, 36.73], [-11.6, 4.25, 36.73], [-9.71, 1.19, 35.07], [-12.38, 3.19, 35.07], [-11.88, 1.1, 35.07], [-14.55, 3.28, 35.06], [-12.4, 0.27, 33.41], [-9.72, 4.11, 33.4], [-14.27, 0.13, 33.41], [-11.6, 4.25, 33.41], [-9.71, 1.19, 31.75], [-12.38, 3.19, 31.74], [-11.88, 1.1, 31.75], [-14.55, 3.28, 31.74], [-12.4, 0.27, 30.08], [-9.72, 4.11, 30.08], [-14.27, 0.13, 30.08], [-11.6, 4.25, 30.08], [-9.73, 1.21, 28.45], [-12.39, 3.2, 28.4], [-11.89, 1.11, 28.45], [-14.56, 3.3, 28.4], [-12.35, 0.24, 26.82], [-9.71, 4.15, 26.79], [-14.24, 0.16, 26.76], [-11.56, 4.22, 26.76], [-9.64, 1.28, 25.09], [-12.13, 3.25, 24.87], [-11.86, 1.1, 25.18], [-14.39, 3.4, 25.09]], "largest_force_eV_per_A": 0.051}, "run_times": ["structure search with the learned potential PET-MAD and D3 (216 atoms): 568 s on 16 vCPUs (AMD EPYC).", "r²SCAN+rVV10 potentials and edges of a bulk crystal in our DFT code, 2 runs (2 to 8 atoms): 4 to 5 s each on 16 vCPUs (AMD EPYC).", "HSE06 band edges of a bulk crystal in our DFT code, 2 runs (2 to 8 atoms): 6 to 9 s each on 16 vCPUs (AMD EPYC).", "r²SCAN+rVV10 relaxation of a slab in our DFT code, 5 runs (72 to 216 atoms): 82 to 1,735 s each on 16 vCPUs (AMD EPYC, Intel Xeon).", "r²SCAN+rVV10 single point of a slab in our DFT code, 5 runs (72 to 216 atoms): 41 to 316 s each on 16 vCPUs (AMD EPYC)."]}